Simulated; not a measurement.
{"material": "P2₁/c SrNb₂O₆(010) on F-43m HfPdSn(110)", "family": "junctions of semiconductors and insulators", "design": {"substrate": "HfPdSn", "film": "SrNb2O6", "fit": 1}, "method": "One abrupt interface between two stoichiometric slabs in vacuum, at 0 K, with the film strained to the substrate. Indices are on the axes of each space group's standard setting. Each crystal was relaxed beforehand in r²SCAN+rVV10 in VASP. The learned potential PET-MAD ranked its faces and endings, and with D3 chose the arrangement, and but for magnetic metals and some other magnets set the film's thinning and inner displacements and each slab's far face, which DFT holds as they are. r²SCAN+rVV10 in our DFT code (PAW, 480 eV, dipole correction) relaxed up to 6 Å on each side of the interface, and the same atoms of each slab alone, for up to three pairs of endings. The values are those of the pair with the highest work of separation less the cost of its two cuts, which is the potential's less what the bare slabs gain in DFT. Band edges are those of the unstrained bulk crystals in HSE06, plus any spin–orbit shift from r²SCAN in VASP, lined up by the atoms' potentials in each slab's middle, and followed to the interface along any field there.", "check_against_measurements": {"summary": "The valence offsets were compared with published measurements on 103 pairs, whatever face was measured, and the conduction offsets on 40, many of them derived from measured gaps. They were 0.91 and 0.93 eV off (root mean square). Half of the valence offsets were within 0.38 eV, but 19 missed by over 1 eV, and the worst by 3.9 eV. Sorted afterwards, those with a face that is said to be made neutral by a partly filled plane, or with a warning of a field, did no better than predicting no change, and those with a gap of over 6 eV were about 1.2 eV off. The work and the dipole are unchecked. About a fifth of the library was added after this comparison: most of its magnets, ordered alloys and semimetals, every crystal of over 24 atoms, and those with Pr, Nd or a noble gas.", "properties": {"valence offset": {"bar": "missed, with a mean error in a change of 0.92 eV, against a bar of 0.35 and 1.76 for predicting no change", "least_change_taken_as_resolved": "0.95 eV"}, "conduction offset": {"bar": "missed, with a mean error in a change of 0.70 eV, against a bar of 0.35 and 1.42 for predicting no change", "least_change_taken_as_resolved": "0.95 eV"}}}, "known_limit": "Our DFT code often warns that a k-mesh, which is shifted off Γ, lacks the crystal's symmetry. For 107 bulk crystals with that warning, the HSE06 gaps were within 0.1 eV of VASP's. Its effect on the slabs is untested.", "warnings": ["Only those faces of SrNb₂O₆ that have small cells were tried, so it may have one of lower energy.", "Nothing tests how far the two crystals would react in time, or whether this interface could be grown. Other faces, endings or oxygen contents can give very different values."], "caution": "Some of these results are doubtful; see the notes after them.", "substrate": {"formula": "HfPdSn", "space_group": "F-43m", "lattice_lengths_A": [6.301, 6.301, 6.301], "face": "(110)", "cells_in_the_ending": 1, "outer_planes_before_relaxing": "HfPdSn, HfPdSn at 2.2 Å", "on_the_relaxed_bare_face": "each element's outermost atom lies at a depth of 0.0 Å for Sn, 0.3 Å for Pd and 0.3 Å for Hf", "hse06_gap_eV": 0.58, "r2scan_rvv10_gap_without_spin_orbit_coupling_eV": 0.48, "spin_orbit_coupling_included": true, "bare_ionisation_energy_eV": 4.67, "bare_electron_affinity_eV": 4.09}, "film": {"formula": "SrNb2O6", "space_group": "P2_1/c", "lattice_lengths_A": [7.688, 5.586, 11.003], "face": "(010)", "cells_in_the_ending": 1, "outer_planes_before_relaxing": "O₂, O₃ at 0.4 Å, SrNb₂O at 1.0 Å, SrNb₂O at 1.4 Å", "on_the_relaxed_bare_face": "each element's outermost atom lies at a depth of 0.0 Å for O, 1.0 Å for Nb and 1.2 Å for Sr", "note": "The lattice lengths are the unstrained crystal's, and the bare levels the strained film's.", "hse06_gap_eV": 4.51, "r2scan_rvv10_gap_without_spin_orbit_coupling_eV": 3.51, "spin_orbit_coupling_included": true, "bare_ionisation_energy_eV": 7.75, "bare_electron_affinity_eV": 3.24}, "fit": "1 cell of SrNb₂O₆(010) on 3 of HfPdSn(110), with [100] along [1-1-2], in 84.2 Å² and 216 atoms; the film is strained by +0.4% and −0.9% in the plane and +0.3% along its normal", "values": {"valence_offset_eV": -3.96, "conduction_offset_eV": -0.03, "work_of_separation_J_per_m2": 1.62, "shortest_distance_across_A": 1.97, "interface_dipole_eV": -0.88, "alignment": "between types I and II, as the two conduction edges are nearly level"}, "standard_errors": {}, "definitions": {"valence_offset_eV": "The film's valence edge less the substrate's.", "conduction_offset_eV": "The film's conduction edge less the substrate's.", "work_of_separation_J_per_m2": "The energy to part the interface into two relaxed slabs, with the film still strained.", "shortest_distance_across_A": "The shortest distance between an atom of the substrate and one of the film.", "interface_dipole_eV": "How far joining raises the film's levels against the substrate's, from where a common vacuum level puts them."}, "search": ["the learned potential PET-MAD, with D3's dispersion, relaxed 32 placings, and has a work of separation of 1.72 J/m² for this one", "HfPdSn ends, before relaxing and in one cell of its face, in HfPdSn, HfPdSn at 2.2 Å", "SrNb₂O₆ ends, before relaxing and in one cell of its face, in O₂, O₃ at 0.4 Å, SrNb₂O at 1.0 Å, SrNb₂O at 1.4 Å"], "other_endings": [], "bonding": "shortest distance across 1.97 Å (O–Hf, the film's atom first); contacts within 1.17 times their covalent radii and 0.7 Å of both atoms' shortest: O–Hf 4.7 per nm² at 1.97–2.03 Å, O–Pd 1.2 per nm² at 2.20 Å, Nb–Sn 1.2 per nm² at 2.86 Å, Nb–Pd 2.4 per nm² at 3.06–3.22 Å, Sr–Pd 1.2 per nm² at 3.19 Å, Sr–Sn 1.2 per nm² at 3.38 Å", "structure": {"cell_A": [[4.456, 6.301, 0.0], [-8.911, 6.301, 0.0], [0.0, 0.0, 56.0]], "symbols": "Hf Pd Sn Hf Pd Sn Hf Pd Sn Hf Pd Sn Hf Pd Sn Hf Pd Sn Hf Pd Sn Hf Pd Sn Hf Pd Sn Hf Pd Sn Hf Pd Sn Hf Pd Sn Hf Pd Sn Hf Pd Sn Hf Pd Sn Hf Pd Sn Hf Pd Sn Hf Pd Sn Hf Pd Sn Hf Pd Sn Hf Pd Sn Hf Pd Sn Hf Pd Sn Hf Pd Sn Hf Pd Sn Hf Pd Sn Hf Pd Sn Hf Pd Sn Hf Pd Sn Hf Pd Sn O O O O O Sr Nb O Nb Nb O Nb Sr O O O O O O O O O O Sr Nb O Nb Nb O Nb Sr O O O O O O O O O O Sr Nb O Nb Nb O Nb Sr O O O O O O O O O O Sr Nb O Nb Nb O Nb Sr O O O O O O O O O O Sr Nb O Nb Nb O Nb Sr O O O O O O O O O O Sr Nb O Nb Nb O Nb Sr O O O O O O O O O O Sr Nb O Nb Nb O Nb Sr O O O O O", "substrate_atoms": 90, "positions_from_the_learned_potential_A": [[-2.22, 9.42, 7.71], [0.0, 7.85, 7.68], [-2.23, 6.2, 7.4], [-4.45, 6.3, 9.78], [-6.68, 4.73, 9.85], [-4.46, 9.46, 9.83], [-2.23, 9.45, 12.05], [-4.46, 7.88, 12.05], [-2.23, 6.3, 12.05], [-0.0, 6.3, 14.28], [-2.23, 11.03, 14.28], [-4.46, 9.45, 14.28], [-2.23, 9.45, 16.51], [-4.46, 7.88, 16.51], [-2.23, 6.3, 16.51], [-4.46, 6.3, 18.74], [-2.23, 11.03, 18.74], [-0.0, 9.45, 18.74], [-2.23, 9.45, 20.97], [-0.0, 7.88, 20.97], [-2.23, 6.3, 20.97], [-4.46, 6.3, 23.21], [-2.24, 11.03, 23.18], [-4.47, 9.45, 23.2], [-2.23, 9.39, 25.35], [-4.48, 7.87, 25.44], [-2.25, 6.29, 25.42], [-4.38, 6.31, 27.82], [-2.23, 10.9, 27.41], [-4.54, 9.62, 27.51], [-6.68, 9.42, 7.71], [-4.45, 7.85, 7.68], [-6.68, 6.2, 7.4], [-8.91, 6.3, 9.78], [2.23, 4.73, 9.85], [-0.0, 3.16, 9.83], [2.23, 3.15, 12.05], [-0.0, 1.58, 12.05], [-6.68, 6.3, 12.05], [-4.46, 6.3, 14.28], [2.23, 4.73, 14.28], [-0.0, 3.15, 14.28], [2.23, 3.15, 16.51], [-0.0, 1.58, 16.51], [-6.68, 6.3, 16.51], [0.0, 0.0, 18.74], [2.23, 4.73, 18.74], [-4.46, 9.45, 18.74], [-6.68, 9.45, 20.97], [-4.46, 7.88, 20.97], [-6.68, 6.3, 20.97], [0.01, 0.01, 23.2], [2.23, 4.73, 23.19], [0.0, 3.16, 23.18], [2.18, 3.17, 25.43], [0.01, 1.6, 25.42], [-6.7, 6.32, 25.42], [-8.82, 6.34, 27.87], [2.22, 4.87, 27.6], [-0.0, 3.13, 27.75], [-2.22, 3.12, 7.71], [0.0, 1.55, 7.68], [2.23, 6.2, 7.4], [0.0, 6.3, 9.78], [-2.23, 4.73, 9.85], [-4.46, 3.16, 9.83], [-2.23, 3.15, 12.05], [-0.0, 7.88, 12.05], [2.23, 6.3, 12.05], [-4.46, 12.6, 14.28], [-2.23, 4.73, 14.28], [-0.0, 9.45, 14.28], [-2.23, 3.15, 16.51], [-0.0, 7.88, 16.51], [2.23, 6.3, 16.51], [-0.0, 6.3, 18.74], [-2.23, 4.73, 18.74], [-0.0, 3.15, 18.74], [-2.23, 3.15, 20.97], [-0.0, 1.58, 20.97], [2.23, 6.3, 20.97], [0.01, 6.29, 23.18], [-2.23, 4.73, 23.19], [-4.45, 3.16, 23.17], [-2.19, 3.14, 25.42], [0.01, 7.83, 25.35], [2.28, 6.33, 25.42], [-0.07, 6.27, 27.63], [-2.25, 4.73, 27.68], [-4.4, 3.15, 27.49], [-5.34, 3.81, 48.6], [-3.0, 7.12, 48.6], [-5.79, 6.62, 48.24], [1.58, 8.22, 48.15], [-0.4, 5.44, 48.14], [0.53, 2.14, 47.37], [-6.57, 4.95, 47.6], [-3.05, 4.68, 47.25], [-4.41, 8.01, 47.6], [-1.82, 6.19, 47.38], [-3.52, 9.75, 47.73], [-4.06, 3.01, 47.38], [1.85, 5.94, 47.12], [-6.05, 8.9, 46.82], [-8.04, 6.08, 46.82], [-0.94, 7.92, 46.81], [-3.76, 7.3, 46.08], [-5.72, 4.54, 46.07], [-1.14, 1.27, 45.89], [0.78, 4.01, 45.89], [-5.49, 11.11, 45.4], [-3.48, 2.9, 45.37], [-1.52, 5.69, 45.36], [-2.29, 8.89, 44.81], [-4.24, 12.43, 44.88], [1.08, 6.49, 44.77], [-6.38, 9.37, 44.86], [-0.03, 4.99, 44.46], [-7.49, 7.82, 44.7], [-2.2, 1.9, 44.43], [-3.92, 5.31, 44.49], [-4.87, 8.8, 43.9], [-3.1, 11.32, 43.87], [-1.07, 3.29, 43.86], [1.62, 4.01, 43.44], [3.59, 6.81, 43.44], [-0.91, 9.94, 43.07], [-2.82, 7.21, 43.07], [-5.47, 6.4, 42.63], [1.36, 8.17, 42.61], [-0.42, 5.63, 42.58], [0.47, 2.19, 42.04], [-6.62, 5.06, 42.05], [-3.04, 4.67, 42.01], [-4.45, 8.16, 42.0], [-1.99, 6.18, 41.68], [-3.4, 9.67, 41.67], [0.18, 9.28, 41.64], [2.0, 5.84, 41.64], [-6.02, 8.7, 41.1], [-7.8, 6.17, 41.07], [-0.97, 7.93, 41.05], [-3.61, 7.13, 40.62], [-5.54, 4.4, 40.61], [-1.08, 1.25, 40.27], [0.84, 3.97, 40.26], [-5.43, 11.08, 39.83], [-3.34, 3.02, 39.81], [-1.57, 5.55, 39.78], [-2.46, 9.0, 39.24], [-4.28, 12.43, 39.25], [1.05, 6.52, 39.21], [-6.45, 9.33, 39.2], [0.01, 5.01, 38.87], [-7.49, 7.82, 38.87], [-2.16, 1.91, 38.83], [-3.99, 5.35, 38.84], [-4.87, 8.79, 38.3], [-3.1, 11.32, 38.27], [-1.01, 3.26, 38.24], [1.63, 4.06, 37.81], [3.55, 6.79, 37.81], [-0.91, 9.94, 37.47], [-2.82, 7.21, 37.46], [-5.47, 6.4, 37.03], [1.36, 8.17, 37.01], [-0.42, 5.63, 36.98], [0.47, 2.19, 36.43], [-6.62, 5.06, 36.44], [-3.04, 4.67, 36.41], [-4.45, 8.16, 36.4], [-1.99, 6.18, 36.08], [-3.4, 9.67, 36.07], [0.18, 9.28, 36.03], [2.0, 5.84, 36.04], [-6.02, 8.7, 35.5], [-7.8, 6.17, 35.47], [-0.97, 7.93, 35.45], [-3.61, 7.13, 35.01], [-5.54, 4.4, 35.01], [-1.14, 1.26, 34.68], [0.84, 3.98, 34.68], [-5.41, 11.08, 34.21], [-3.44, 3.0, 34.1], [-1.61, 5.56, 34.15], [-2.4, 8.98, 33.62], [-4.21, 12.41, 33.65], [1.03, 6.52, 33.45], [-6.41, 9.33, 33.65], [-0.06, 4.94, 33.29], [-7.49, 7.82, 33.31], [-2.2, 1.86, 33.26], [-4.05, 5.44, 33.25], [-4.81, 8.73, 32.78], [-3.04, 11.36, 32.65], [-1.03, 3.23, 32.68], [1.64, 4.02, 32.25], [3.58, 6.79, 32.23], [-1.01, 9.86, 31.16], [-2.67, 7.25, 31.76], [-5.58, 6.41, 31.48], [1.51, 8.15, 31.17], [-0.44, 5.45, 31.37], [0.5, 2.2, 30.96], [-6.77, 5.17, 30.68], [-3.01, 4.65, 30.94], [-4.55, 8.27, 30.86], [-1.89, 6.2, 30.41], [-3.53, 9.84, 30.57], [-3.89, 3.15, 30.26], [2.01, 5.76, 30.65], [-6.09, 8.75, 30.12], [-8.23, 6.24, 29.8], [-0.48, 7.09, 29.38], [-3.61, 7.21, 29.42], [-5.71, 5.53, 29.11]], "relaxed_positions_A": [[-2.22, 9.42, 7.71], [0.0, 7.85, 7.68], [-2.23, 6.2, 7.4], [-4.45, 6.3, 9.78], [-6.68, 4.73, 9.85], [-4.46, 9.46, 9.83], [-2.23, 9.45, 12.05], [-4.46, 7.88, 12.05], [-2.23, 6.3, 12.05], [0.0, 6.3, 14.28], [-2.23, 11.03, 14.28], [-4.46, 9.45, 14.28], [-2.23, 9.45, 16.51], [-4.46, 7.88, 16.51], [-2.23, 6.3, 16.51], [-4.46, 6.3, 18.74], [-2.23, 11.03, 18.74], [0.0, 9.45, 18.74], [-2.23, 9.45, 20.97], [0.0, 7.88, 20.97], [-2.23, 6.3, 20.97], [-4.46, 6.28, 23.2], [-2.22, 11.01, 23.17], [-4.47, 9.43, 23.2], [-2.21, 9.38, 25.36], [-4.46, 7.84, 25.46], [-2.25, 6.23, 25.44], [-4.31, 6.3, 27.85], [-2.24, 10.92, 27.45], [-4.5, 9.67, 27.41], [-6.68, 9.42, 7.71], [-4.45, 7.85, 7.68], [-6.68, 6.2, 7.4], [-8.91, 6.3, 9.78], [2.23, 4.73, 9.85], [0.0, 3.16, 9.83], [2.23, 3.15, 12.05], [0.0, 1.58, 12.05], [-6.68, 6.3, 12.05], [-4.46, 6.3, 14.28], [2.23, 4.73, 14.28], [0.0, 3.15, 14.28], [2.23, 3.15, 16.51], [0.0, 1.58, 16.51], [-6.68, 6.3, 16.51], [0.0, 0.0, 18.74], [2.23, 4.73, 18.74], [-4.46, 9.45, 18.74], [-6.68, 9.45, 20.97], [-4.46, 7.88, 20.97], [-6.68, 6.3, 20.97], [0.01, -0.01, 23.2], [2.23, 4.71, 23.2], [0.0, 3.13, 23.19], [2.19, 3.13, 25.44], [0.02, 1.55, 25.42], [-6.68, 6.29, 25.41], [-8.84, 6.34, 27.86], [2.21, 4.86, 27.61], [0.02, 3.15, 27.69], [-2.22, 3.12, 7.71], [0.0, 1.55, 7.68], [2.23, 6.2, 7.4], [0.0, 6.3, 9.78], [-2.23, 4.73, 9.85], [-4.46, 3.16, 9.83], [-2.23, 3.15, 12.05], [0.0, 7.88, 12.05], [2.23, 6.3, 12.05], [-4.46, 12.6, 14.28], [-2.23, 4.73, 14.28], [0.0, 9.45, 14.28], [-2.23, 3.15, 16.51], [0.0, 7.88, 16.51], [2.23, 6.3, 16.51], [0.0, 6.3, 18.74], [-2.23, 4.73, 18.74], [0.0, 3.15, 18.74], [-2.23, 3.15, 20.97], [0.0, 1.58, 20.97], [2.23, 6.3, 20.97], [0.01, 6.26, 23.18], [-2.22, 4.71, 23.2], [-4.44, 3.14, 23.18], [-2.19, 3.11, 25.44], [0.01, 7.8, 25.36], [2.27, 6.32, 25.42], [-0.1, 6.25, 27.64], [-2.27, 4.68, 27.81], [-4.44, 3.15, 27.47], [-5.36, 3.92, 48.6], [-3.02, 7.23, 48.61], [-5.81, 6.73, 48.24], [1.56, 8.34, 48.15], [-0.42, 5.55, 48.14], [0.5, 2.25, 47.37], [-6.6, 5.06, 47.61], [-3.07, 4.79, 47.26], [-4.44, 8.12, 47.6], [-1.85, 6.3, 47.38], [-3.55, 9.86, 47.73], [-4.09, 3.12, 47.38], [1.83, 6.05, 47.12], [-6.07, 9.02, 46.82], [-8.07, 6.19, 46.82], [-0.97, 8.03, 46.81], [-3.78, 7.41, 46.08], [-5.75, 4.65, 46.08], [-1.16, 1.38, 45.89], [0.76, 4.12, 45.89], [-5.51, 11.22, 45.41], [-3.5, 3.01, 45.37], [-1.55, 5.8, 45.37], [-2.31, 9.0, 44.82], [-4.26, 12.54, 44.89], [1.05, 6.6, 44.77], [-6.41, 9.49, 44.86], [-0.05, 5.1, 44.47], [-7.52, 7.93, 44.7], [-2.23, 2.01, 44.44], [-3.94, 5.42, 44.49], [-4.89, 8.91, 43.9], [-3.13, 11.43, 43.88], [-1.09, 3.4, 43.86], [1.6, 4.12, 43.44], [3.56, 6.92, 43.44], [-0.93, 10.05, 43.07], [-2.85, 7.32, 43.07], [-5.49, 6.52, 42.64], [1.34, 8.28, 42.61], [-0.44, 5.74, 42.58], [0.45, 2.3, 42.04], [-6.65, 5.17, 42.05], [-3.07, 4.78, 42.01], [-4.48, 8.27, 42.01], [-2.02, 6.29, 41.68], [-3.43, 9.78, 41.67], [0.16, 9.39, 41.64], [1.98, 5.95, 41.65], [-6.05, 8.81, 41.1], [-7.82, 6.28, 41.07], [-1.0, 8.04, 41.05], [-3.64, 7.24, 40.62], [-5.56, 4.51, 40.61], [-1.1, 1.36, 40.27], [0.81, 4.08, 40.27], [-5.45, 11.19, 39.84], [-3.37, 3.13, 39.82], [-1.59, 5.66, 39.79], [-2.48, 9.11, 39.24], [-4.3, 12.54, 39.25], [1.03, 6.63, 39.21], [-6.47, 9.44, 39.21], [-0.02, 5.12, 38.88], [-7.52, 7.93, 38.87], [-2.19, 2.02, 38.84], [-4.01, 5.46, 38.85], [-4.9, 8.9, 38.3], [-3.12, 11.43, 38.27], [-1.04, 3.37, 38.25], [1.61, 4.17, 37.82], [3.53, 6.9, 37.81], [-0.93, 10.05, 37.47], [-2.85, 7.32, 37.47], [-5.49, 6.52, 37.04], [1.34, 8.28, 37.01], [-0.44, 5.74, 36.98], [0.45, 2.3, 36.44], [-6.65, 5.17, 36.45], [-3.07, 4.78, 36.41], [-4.48, 8.27, 36.41], [-2.02, 6.29, 36.08], [-3.43, 9.78, 36.07], [0.16, 9.39, 36.04], [1.98, 5.95, 36.04], [-6.05, 8.81, 35.5], [-7.82, 6.28, 35.47], [-1.0, 8.04, 35.45], [-3.64, 7.24, 35.02], [-5.56, 4.51, 35.01], [-1.16, 1.36, 34.69], [0.82, 4.11, 34.69], [-5.43, 11.19, 34.24], [-3.44, 3.12, 34.15], [-1.62, 5.67, 34.18], [-2.41, 9.08, 33.55], [-4.25, 12.52, 33.64], [0.99, 6.66, 33.5], [-6.46, 9.45, 33.64], [-0.08, 5.08, 33.28], [-7.53, 7.94, 33.32], [-2.22, 1.98, 33.26], [-4.1, 5.57, 33.22], [-4.85, 8.86, 32.82], [-3.05, 11.48, 32.67], [-1.04, 3.34, 32.73], [1.6, 4.15, 32.26], [3.55, 6.9, 32.23], [-0.98, 10.02, 31.18], [-2.76, 7.36, 31.76], [-5.62, 6.55, 31.48], [1.51, 8.29, 31.2], [-0.45, 5.56, 31.38], [0.46, 2.33, 30.94], [-6.78, 5.29, 30.65], [-2.95, 4.77, 31.12], [-4.56, 8.39, 30.87], [-1.95, 6.29, 30.4], [-3.53, 9.93, 30.63], [-3.86, 3.33, 30.26], [1.98, 5.89, 30.62], [-6.12, 8.92, 30.17], [-8.25, 6.33, 29.8], [-0.49, 7.12, 29.36], [-3.64, 7.36, 29.39], [-5.67, 5.59, 29.14]], "largest_force_eV_per_A": 0.054}, "notes_on_the_results": {"warnings": ["Alone, the slab of HfPdSn has states deep in its gap, as a face that isn't fully reconstructed does. Its bare levels, the dipole and the work may therefore be far from a real surface's, and so may the line-up where the crystals hardly bond.", "The crystals have begun to react or mix, and the values include that. These atoms have lost at least half of their shortest bonds to their own crystal, and are bonded to the other: 2 O of SrNb₂O₆ (from Nb to Hf)."]}, "run_times": ["structure search with the learned potential PET-MAD and D3 (216 atoms): 716 s on 16 vCPUs (AMD EPYC).", "r²SCAN+rVV10 potentials and edges of a bulk crystal in our DFT code, 2 runs (3 to 36 atoms): 12 to 17 s each on 16 vCPUs (AMD EPYC, Intel Xeon).", "HSE06 band edges of a bulk crystal in our DFT code (3 atoms): 8 s on 16 vCPUs (AMD EPYC).", "HSE06 band edges of a bulk crystal in our DFT code (36 atoms): 12 s on 60 vCPUs (AMD EPYC).", "r²SCAN+rVV10 relaxation of a slab in our DFT code, 3 runs (90 to 216 atoms): 125 to 1,674 s each on 16 vCPUs (Intel Xeon).", "r²SCAN+rVV10 single point of a slab in our DFT code, 3 runs (90 to 216 atoms): 90 to 779 s each on 16 vCPUs (Intel Xeon)."]}